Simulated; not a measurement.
{"series": "Adsorption of the compounds M(NMe2)4 on fluorinated bixbyite Y₂O₃(111), with 3.1 bridging F per nm²", "what_changes": "the central atom M", "about": "These values are gathered from the members' own records, and the series may have further members that aren't given here. A pair of members is compared in the methods that have both. The methods disagree on it if two put it in opposite orders, each by more than any stated margin, and it's otherwise too close to tell if one is within that margin. Signs are counted likewise. A percentage is null where the mean size is within the margin. Agreement between methods doesn't show that they're right.", "quantities": [{"quantity": "adsorption energy, in eV", "methods_and_checks": ["Plane-wave PAW DFT, with one adsorbate in a periodic slab's cell. A learned potential proposed the poses, r²SCAN+rVV10 relaxed the best, and the other functionals took its lowest structure, which they relaxed again on metals and left as it was elsewhere, so another form may be lower in them. Each value is for the lowest structure found in which the adsorbate stays whole, counted from the clean slab and the free adsorbate, and is negative for binding. A member that reacted in every start, or in effect in its lowest structure, is missing. Reactions weren't searched for and no barrier was calculated, so a member with no remark on a lower product may be only metastable too. Members can also differ in their cell, as each one's coverage shows, and unlike surfaces in their slab's thickness and in how fully they're ended."], "members": [{"member": "Ti(NMe2)4", "note": "0.5 per nm²; Ti bonded to the surface's O at 2.07 Å; its class is unchecked against measurements", "r²SCAN+rVV10": -2.06, "rev-vdW-DF2": -1.52, "RPBE-D3": -1.54, "HSE06-D3": -2.21, "ωB97M-V": -2.1}, {"member": "Zr(NMe2)4", "note": "0.5 per nm²; Zr bonded to the surface's O at 2.19 Å; its class is unchecked against measurements", "r²SCAN+rVV10": -2.73, "rev-vdW-DF2": -2.19, "RPBE-D3": -2.15, "HSE06-D3": -2.94, "ωB97M-V": -2.86}, {"member": "Sn(NMe2)4", "note": "0.5 per nm²; N bonded to the surface's Y at 2.58 Å; its class is unchecked against measurements", "r²SCAN+rVV10": -2.39, "rev-vdW-DF2": -1.88, "RPBE-D3": -1.85, "HSE06-D3": -2.54, "ωB97M-V": -2.44}], "agreement": {"margin": 0.05, "all methods": {"on_each_member's_sign": {"agree": 3, "disagree": 0}, "on_each_pair's_order": {"agree": 3, "disagree": 0}}, "rev-vdW-DF2 against r²SCAN+rVV10": {"on_each_member's_sign": {"agree": 3, "disagree": 0}, "on_each_pair's_order": {"agree": 3, "disagree": 0}, "mean_difference": 0.53, "mean_absolute_difference_as_percent_of_the_mean_size": 22.1, "mean_absolute_difference_in_changes_between_members_as_percent_of_their_mean_size": 4.5}, "RPBE-D3 against r²SCAN+rVV10": {"on_each_member's_sign": {"agree": 3, "disagree": 0}, "on_each_pair's_order": {"agree": 3, "disagree": 0}, "mean_difference": 0.547, "mean_absolute_difference_as_percent_of_the_mean_size": 22.8, "mean_absolute_difference_in_changes_between_members_as_percent_of_their_mean_size": 9.0}, "HSE06-D3 against r²SCAN+rVV10": {"on_each_member's_sign": {"agree": 3, "disagree": 0}, "on_each_pair's_order": {"agree": 3, "disagree": 0}, "mean_difference": -0.17, "mean_absolute_difference_as_percent_of_the_mean_size": 7.1, "mean_absolute_difference_in_changes_between_members_as_percent_of_their_mean_size": 9.0}, "ωB97M-V against r²SCAN+rVV10": {"on_each_member's_sign": {"agree": 3, "disagree": 0}, "on_each_pair's_order": {"agree": 3, "disagree": 0}, "mean_difference": -0.0733, "mean_absolute_difference_as_percent_of_the_mean_size": 3.1, "mean_absolute_difference_in_changes_between_members_as_percent_of_their_mean_size": 13.4}}}]}